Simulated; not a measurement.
{"title": "Diffusion of Pd through NbSi₂, as an interstitial", "series": ["Guests in NbSi₂, between the sites", "Pd in silicides, between the sites"], "method": "Plane-wave PAW DFT in our DFT code, in a neutral periodic cell of the ideal crystal, of fixed size, at 0 K, with no zero-point energy or spin–orbit coupling. The learned potential PET-OMat-S 1.0 proposed starting structures, and gives none of the values. r²SCAN relaxed them with quicker settings: a 2×2×2 k-mesh, a smearing of 0.2 eV, coarser grids, larger cores for a host's late metals, and plane waves that fade out around 390 eV. r²SCAN's energies are single points at those structures, on a 5×5×5 mesh (interpolated from a coarser one) with that cutoff at 390 eV and a search for lower electronic and magnetic states, and are extrapolated from a smearing of 0.1 eV to none. PBEsol, RPBE and optB86b-vdW gave single points on the coarse mesh, with spin only where r²SCAN has moments and with those structures stretched to each one's own lattice, and take r²SCAN's correction for the mesh.", "search": "The potential found 8 forms and tried 47 paths between them. r²SCAN then made 12 relaxations, screened the saddles that could matter by single points, and made 5 climbing-image elastic bands, from bent starts. No saddle's vibrations were calculated. The search lets the guest push out a host atom that stays near, but adds no other defect to the ideal crystal. This is diffusion through the perfect lattice, while in a real film grain boundaries are often much faster.", "definitions": "The migration barrier is the highest saddle of the lowest path found on which the guest can travel without end, over the defect's lowest form. The highest saddle over the guest's own element is the solution energy plus the barrier. The guest comes from face-centred cubic Pd. A relaxation volume is by how much the defect would swell the crystal at a fixed shape (which the bulk modulus also assumes), and directions are on the conventional cell's three axes.", "known_errors": "Interstitials' barriers in compounds haven't been checked against measurements. In tests, a final mesh 1.6 times as dense moved 9 barriers by 0.01 eV on average (0.4% of their size, and 0.03 eV at most), and 21 vacancies' formation energies by 0.03 eV on average (1.4% of their size, and 0.13 eV at most). Cells of twice the size moved 14 barriers by 0.09 eV on average (3.0% of their size, and 0.39 eV at most), and 12 vacancies' formation energies by 0.07 eV on average (2.3% of their size, and 0.29 eV at most). VASP in our DFT code's place moved 7 barriers by 0.01 eV on average (0.3% of their size, and 0.02 eV at most), and 4 vacancies' formation energies by 0.01 eV on average (0.3% of their size, and 0.02 eV at most). The search can miss a lower path or form. Of 53 routes that a test searched again, twice as hard and with other potentials, 4 ended with a saddle or a resting form over 0.1 eV lower, and 2 with one that much higher, by up to 23% of the barrier. ", "host": {"name": "NbSi₂", "structure": "CrSi₂ type", "space_group": "P6_222 (180)", "r²SCAN lattice constants, Å": [4.795, 4.795, 6.582], "r²SCAN bulk modulus, GPa": 185, "supercell": "162 sites, at least 13.16 Å from their images", "formation energy, eV per atom": {"r²SCAN": -0.54, "PBEsol": -0.66, "RPBE": -0.53, "optB86b-vdW": -0.53}, "r²SCAN mean Bader charges, e": {"Nb": 0.9, "Si": -0.45}, "r²SCAN chemical potentials, in eV from the pure elements'": {"Nb-rich": {"Nb": 0.0, "Si": -0.8}, "Si-rich": {"Nb": -1.61, "Si": 0.0}}}, "values": {"migration barrier, eV": {"r²SCAN": 1.34, "PBEsol": 1.28, "RPBE": 1.22, "optB86b-vdW": 1.28}, "solution energy, eV": {"r²SCAN": 2.62, "PBEsol": 2.66, "RPBE": 2.6, "optB86b-vdW": 2.55}, "highest saddle over the guest's own element, eV": {"r²SCAN": 3.96, "PBEsol": 3.94, "RPBE": 3.82, "optB86b-vdW": 3.82}, "directions": "That barrier is for travel along [1 0 0] or any equivalent.", "migration barrier in all three dimensions, eV": {"r²SCAN": 1.68, "PBEsol": 1.72, "RPBE": 1.58, "optB86b-vdW": 1.63}, "agreement": "r²SCAN, PBEsol, RPBE and optB86b-vdW put the migration barrier from 1.22 to 1.34 eV, a spread of 9% of r²SCAN's value."}, "rates": {"about": "Each is log₁₀ of a rate in s⁻¹, as ν exp(−E/kT) with that functional's energy. ν is 3.3 THz, the frequency in a sine-shaped well of the limiting hop's r²SCAN height, length and mass. That leaves out the entropy and the number of equivalent hops, which can add two or more decades, and an error of 0.1 eV is 0.75 decades at 400 °C.", "one interstitial's passages over the highest saddle": {"100 °C": {"r²SCAN": -5.6, "PBEsol": -4.8, "RPBE": -3.9, "optB86b-vdW": -4.7}, "400 °C": {"r²SCAN": 2.5, "PBEsol": 2.9, "RPBE": 3.4, "optB86b-vdW": 3.0}, "800 °C": {"r²SCAN": 6.2, "PBEsol": 6.5, "RPBE": 6.8, "optB86b-vdW": 6.5}}}, "the lowest form, in r²SCAN": {"form": "The guest lies off the sites, 1.71 Å from the nearest.", "guest's nearest atoms' distances, Å": {"Si": [2.21, 2.21, 2.21, 2.21], "Nb": [2.73, 2.73, 2.73, 2.73]}, "guest's Bader charge, e": -2.21, "guest's Bader volume, Å³": 19.1, "guest's moment, μB": 0.0, "relaxation volume, Å³": 24.1, "atoms around the guest (x y z from it, Å)": "Si 1.36 -1.08 -1.36; Si -1.36 1.08 -1.36; Si 1.36 1.09 1.36; Si -1.36 -1.09 1.36; Nb -1.20 2.18 1.13; Nb 1.20 -2.18 1.14; Nb -1.21 -2.17 -1.14; Nb 1.21 2.17 -1.14"}, "the highest saddle, in r²SCAN": {"on a hop in which": "the guest moves 2.4 Å", "guest's nearest atoms' distances, Å": {"Si": [2.2, 2.31, 2.41, 2.64], "Nb": [2.6, 2.68]}, "guest's moment, μB": 0.0, "relaxation volume, Å³": 20.9, "atoms around the guest (x y z from it, Å)": "Si 1.30 -1.14 1.35; Si -1.27 0.26 -1.91; Si 0.20 2.35 0.51; Nb -2.36 0.98 0.50; Si 1.38 1.51 -1.68; Nb 1.52 -1.25 -1.81; Nb 2.66 0.92 0.51; Si -2.15 -1.88 0.45; Nb -0.97 -1.16 2.68; Si -0.96 1.56 2.64; Si 1.36 0.47 2.92; Si -1.04 -2.58 -1.72; Nb 0.22 -3.30 0.47"}, "path": {"about": "Energies here are r²SCAN's with the quicker settings, over form A, which is the lowest with the final ones. These hops can be repeated without end, and each round advances the guest by 4.79 Å along [1 0 0] on average.", "forms": {"A": {"energy, eV": 0.0, "form": "The guest lies off the sites, 1.71 Å from the nearest."}, "B": {"energy, eV": 0.05, "form": "The guest lies off the sites, 1.79 Å from the nearest."}}, "hops": [{"from": "A", "to": "B", "in which": "the guest moves 2.4 Å", "top, eV": 1.38}, {"from": "B", "to": "A", "in which": "the guest moves 2.4 Å", "top, eV": 1.38}]}, "run_times": ["r²SCAN relaxation of the perfect supercell, in our DFT code (162 atoms): 75 s on 16 vCPUs (AMD EPYC).", "r²SCAN single points at the full cutoff, on the fine mesh with a search for lower electronic states, and on the coarse mesh, in our DFT code, 5 runs (162 to 163 atoms): 33 to 48 s each on one H100.", "single points in PBEsol, RPBE, optB86b-vdW, in our DFT code, 2 runs (162 to 163 atoms): 15 to 29 s each on one H100.", "relaxations of a reference crystal or molecule in each functional, in our DFT code, 8 runs (1 to 9 atoms): 5 to 38 s each on 8 vCPUs (AMD EPYC, Intel Xeon).", "a search for forms and paths with the learned potential PET-OMat-S 1.0, which only proposes structures (163 atoms): 818 s on 8 vCPUs (Intel Xeon).", "a stretch of the search for the lowest path, which is many r²SCAN relaxations and elastic bands, in our DFT code (163 atoms): 194 s on one H100."]}